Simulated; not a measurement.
{"formula": "V6Au", "space_group": "R-3", "property": "plasma frequency and Fermi velocity", "method": {"name": "r²SCAN", "program": "The DFT code and BoltzTraP2 26.3.1", "known_error": "In our tests on 28 metals, its plasma frequencies missed the measured ones by 13% in the median and were mostly too high, most of all in the magnets Fe and FeSn, at 1.7 and 2.6 times the measured."}, "notes": ["BoltzTraP2 interpolated the bands from 1156 irreducible k-points. The sums over the Fermi surface are at 300 K, without spin–orbit coupling. The plasma frequency is Drude's, unscreened. All electrons are taken to have one mean free path λ, which isn't calculated. Correlations that make electrons heavier are left out."], "values": {"plasma_frequency_eV": 3.02, "rms_fermi_velocity_1e5_m_per_s": 2.41, "resistivity_times_mean_free_path_1e-16_ohm_m2": 14.6, "lowest_plasma_frequency_eV": 2.83, "highest_plasma_frequency_eV": 3.11, "resistivity_times_mean_free_path_along_best_axis_1e-16_ohm_m2": 14.1, "resistivity_times_mean_free_path_along_worst_axis_1e-16_ohm_m2": 15.7}, "structure": {"cell": {"a": 11.218, "c": 2.658}, "sites": [["V", "18f", 0.0513, 0.2484, 0.6487], ["Au", "3a", 0, 0, 0]], "relaxed_in": "r²SCAN", "starting_structure": "a guess, made by putting other elements into another crystal's structure, and relaxing or resizing it with learned potentials"}, "ground_state": {"method": "r²SCAN", "program": "dft", "energy_above_hull_meV_per_atom": 17, "magnetic_order": "none"}, "notes_on_the_results": {"notes": ["The plasma frequency is 3.11 eV in the ab plane and 2.83 along c, with a root mean square of 3.02. On their own k-mesh, these sums have 0.83 states per eV and atom at the Fermi level.", "The resistivity times λ is 14.1 × 10⁻¹⁶ Ω m² in the ab plane and 15.7 along c, with a harmonic mean of 14.6."]}, "run_times": {"this_property": ["r²SCAN single point with band energies (7 atoms, 540 k-points, bands at 181 k-points): 20 s on 4 vCPUs (AMD EPYC).", "r²SCAN single point with band energies, 4 runs (7 atoms, 540 k-points): from 8 s (bands at 320 k-points) to 18 s (bands at 1,156 k-points) on 16 vCPUs (AMD EPYC), summing to 45 s.", "BoltzTraP2, band interpolation and Boltzmann transport, 3 runs (7 atoms, 7 bands): from 5 s (382 irreducible k-points) to 8 s (1,156 irreducible k-points) on 4 vCPUs (AMD EPYC), summing to 19 s.", "Together these used 15 vCPU-minutes."]}}